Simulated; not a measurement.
{"reaction": "In(CH3)3 + AlH3 → InH(CH3)2 + AlH2(CH3)", "what": "Exchange of ligands in the gas: CH3 on In changes places with H on the Al of AlH3.", "about": "One reaction of two uncharged molecules in the gas. The first is a precursor for atomic layer or chemical vapour deposition, a fragment of one or the product of its earlier exchanges, and the other a co-reactant, etchant, by-product or radical that it may meet. Such reactions run where doses overlap, and are only analogues of those on a surface. The reaction was listed by rule, so the same pair may react faster in another way, and its molecules may never have been made. Each is taken as a monomer, though some, such as BH3 and many of Al's, dimerise. Formulas show which atoms are joined, and no multiple bonds.", "method": {"program": "PySCF 2.15.1, in Gaussian basis sets with density fitting. Elements beyond Kr have scalar-relativistic core potentials, and lighter ones no relativity.", "search": "The learned potential OrbMol-v2 searched each molecule's shapes, conformers and spins. It sought the path from random guesses with the bonds half made, and by drawing the free molecules together, and followed each saddle down on both sides. Isomers of one complex are taken to interconvert freely.", "structures": "The lowest few forms of each molecule and the lowest path's saddles were relaxed in ωB97X-D3(BJ), in def2-TZVP with def2-SVP on C and H. So were that path's intermediates, and the reactants' complex and the deepest one where the potential binds them by over 34 kJ/mol, in one whole spin. That functional also gave the harmonic vibrations (by finite differences), the dipoles, the Mayer bond orders and the Hirshfeld charges, whose free atoms are spherical, spin-restricted Hartree–Fock ones.", "energies": "Single points on those structures in def2-TZVPD, with no counterpoise correction. ωB97M-V is the main method, and each molecule has the spin that is lowest in it. Open shells are unrestricted, and so is a singlet saddle, pair's complex or molecule with a partly filled d shell, where ωB97X-D3(BJ) finds that lower. Those states were tested for stability only in that functional, from which the others start. The d⁰ molecules of Cr, Ru and Os were tested too, unless a doubt says otherwise, but are taken as open shells only where all four functionals prefer that by 8 kJ/mol or more, since exact exchange favours it. Other singlet molecules are restricted and untested. r²SCAN has no exact exchange, and usually puts barriers too low. Spin–orbit coupling is left out, but for the levels of free O, OH and halogen atoms, which are from separate first-order PBE0 runs in our DFT code.", "CCSD(T)": "On restricted Hartree–Fock orbitals with a frozen core, in def2-TZVPP, plus MP2's change on going to def2-QZVPP. It isn't extrapolated to a complete basis. Transition metals' outer s and p shells, and the d shells of Ga to Br and In to I, are correlated in these valence bases with no counterpoise correction, which overbinds their saddles and complexes (by up to 26 kJ/mol, or 39%, in a few tests in MP2).", "thermal_terms": "Ideal gases at 1 bar, of rigid rotors with unscaled harmonic vibrations, each in one conformer. The entropy of modes under about 100 cm⁻¹ is damped by Grimme's formula. All the methods share these terms.", "rates": "Transition-state theory from the free reactants over each saddle, with Eckart's tunnelling. That is in series with their meeting, as hard spheres 5 Å across, and with the products' parting, by detailed balance with such a meeting (or for a single product, with its falling apart at kT/h). They're forward rates, in the limit of high pressure, with any complex in a steady state. An error of 10 kJ/mol changes one eightfold at 300 °C. The shared entropies' error can be tenfold too, and isn't in the spread."}, "known_errors": ["Against measurements on small molecules, ωB97M-V missed three of our five marks. Its reaction enthalpies are off by 7 kJ/mol on average (8%) in 27 cases with no transition metal, which passed, and by 20 (24%) in 14 with one, which missed. Its 16 rates of abstraction are off threefold on average, which passed. Its 12 other rates are off twentyfold, and their changes between like cases by 106%, which missed. The worst are its only two of transition metals: Ti(NMe2)4 with NH3 is ten million times too slow, for no known reason, and Fe(CO)4 with H2, which changes spin, 20,000 times too fast. Its 20 activation energies are off by 7 kJ/mol (42%), which missed. In that order CCSD(T), which lacks that Ti case, is off by 6%, 16%, elevenfold, eightfold and 21%. Four more cases have no calculated rate. Nearly all the rates are of silanes and germanes, and none is of Mo, W, Ru, Rh or Ir, nor of an exchange between centres, a silylation, an addition to an oxo or a transfer of O.", "In 47 random cases with a rate, most of them small, a separate search from other random starts gave one over ten times higher in 1 (2%), by 300,000 times, and over ten times lower in 2.", "DFT refines only the potential's lowest saddle for a stage, unless that fails. "], "molecules": {"In(CH3)3": {"spin": "singlet", "reacting_bonds": ["In–C 2.15 Å, order 1.03"], "charges_e": ["In +0.60"], "dipole_D": 0.01, "symmetry_number": 6}, "AlH3": {"spin": "singlet", "reacting_bonds": ["Al–H 1.59 Å, order 0.95"], "charges_e": ["Al +0.49"], "dipole_D": 0.0, "symmetry_number": 6}, "InH(CH3)2": {"spin": "singlet", "reacting_bonds": ["In–H 1.74 Å, order 0.93"], "charges_e": ["In +0.55"], "dipole_D": 0.66, "symmetry_number": 2}, "AlH2(CH3)": {"spin": "singlet", "reacting_bonds": ["Al–C 1.95 Å, order 1.07"], "charges_e": ["Al +0.52"], "dipole_D": 0.82, "symmetry_number": 2}}, "reaction_enthalpy_at_298_K_kJ_mol": {"ωB97M-V": -26.0, "PW6B95-D3(BJ)": -25.1, "PBE0-D3(BJ)": -26.3, "r²SCAN-D4": -28.2, "CCSD(T)": -18.5, "range": "9.7 kJ/mol, 39% of their mean size", "signs": "agree"}, "of_which_zero_point_kJ_mol": 0.8, "reaction_entropy_at_298_K_J_mol_K": 13.5, "ωB97M-V_reaction_free_energy_at_1_bar_kJ_mol": {"100 °C": -31.2, "200 °C": -32.9, "300 °C": -34.6, "400 °C": -36.4}, "paths": [{"whole_spin": "singlet", "tries": 64, "path": "The lowest found. A lower one may exist.", "stages": [{"no_barrier": "On the potential the free reactants can fall together into an intermediate with both the old and the new bonds with no barrier. ωB97X-D3(BJ) single points at 20 places on that approach, from +2 to -142 kJ/mol over those molecules in their lowest spins, show none over 4 kJ/mol, though one between two of them wouldn't show, and that functional and basis tend to bind more than ωB97M-V does."}, {"no_barrier": "On the potential the free products can fall together into an intermediate with both the old and the new bonds with no barrier. ωB97X-D3(BJ) single points at 23 places on that approach, from +2 to -120 kJ/mol over those molecules in their lowest spins, show none over 4 kJ/mol, though one between two of them wouldn't show, and that functional and basis tend to bind more than ωB97M-V does."}], "lowest_complexes_found": [{"what": "the products' complex", "enthalpy_over_the_free_reactants_at_298_K_kJ_mol": {"ωB97M-V": -139.7, "PW6B95-D3(BJ)": -147.2, "PBE0-D3(BJ)": -151.8, "r²SCAN-D4": -156.1, "range": "16.4 kJ/mol, 11% of their mean size", "signs": "agree"}, "entropy_at_298_K_J_mol_K": -156.9, "parting": ["In–C 4.04 Å, order 0.00", "Al–H 1.73 Å, order 0.58"], "forming": ["In–H 1.96 Å, order 0.35", "Al–C 1.95 Å, order 1.09"], "other_bonds_between_the_two": ["In–Al 2.76 Å, order 0.25", "In–H 1.96 Å, order 0.35"], "charge_on_the_first_reactants_atoms_e": 0.06}, {"what": "an intermediate with both the old and the new bonds", "enthalpy_over_the_free_reactants_at_298_K_kJ_mol": {"ωB97M-V": -104.9, "PW6B95-D3(BJ)": -110.2, "PBE0-D3(BJ)": -114.8, "r²SCAN-D4": -121.0, "range": "16.1 kJ/mol, 14% of their mean size", "signs": "agree"}, "entropy_at_298_K_J_mol_K": -159.4, "parting": ["In–C 2.48 Å, order 0.36", "Al–H 1.74 Å, order 0.53"], "forming": ["In–H 1.90 Å, order 0.40", "Al–C 2.07 Å, order 0.77"], "other_bonds_between_the_two": ["In–Al 2.76 Å, order 0.22"], "charge_on_the_first_reactants_atoms_e": 0.16}]}], "rates": {"no_saddle": "The methods enter only by the reaction's free energy, so their agreement says nothing of the rate's error.", "°C": [100, 200, 300, 400], "log10_rate_constant_cm3_per_molecule_and_s": {"hard spheres": [-9.4, -9.3, -9.3, -9.2]}, "ωB97M-V_log10_chance_per_collision": [0.0, 0.0, 0.0, 0.0], "ωB97M-V_limited_at_300_°C_by": "the reactants' meeting, so this is only a ceiling, and the need to line up can make the real rate far lower"}, "run_times": ["search over shapes, conformers and spins, with the learned potential OrbMol-v2, 4 runs (4 to 13 atoms): 13 to 23 s each on 4 vCPUs (AMD EPYC, Intel Xeon).", "ωB97X-D3(BJ) relaxations and vibrations, and single points in four functionals, in PySCF, 4 runs (4 to 13 atoms): 15 to 356 s each on 4 vCPUs (AMD EPYC).", "search for a reaction's path, with the learned potential OrbMol-v2 (17 atoms): 388 s on 16 vCPUs (AMD EPYC).", "ωB97X-D3(BJ) single points along a path, in PySCF, 2 runs (17 atoms): 152 to 180 s each on 8 vCPUs (AMD EPYC).", "ωB97X-D3(BJ) relaxation of a complex, its vibrations, and single points in four functionals, in PySCF, 2 runs (17 atoms): 468 to 674 s each on 8 vCPUs (AMD EPYC, Intel Xeon).", "CCSD(T) in a triple-zeta basis, and MP2 in that and a quadruple-zeta one, in PySCF, 2 runs (10 to 13 atoms): 217 to 517 s each on 8 vCPUs (AMD EPYC).", "CCSD(T) in a triple-zeta basis, and MP2 in that and a quadruple-zeta one, in PySCF, 2 runs (4 to 7 atoms): 7 to 32 s each on 4 vCPUs (AMD EPYC)."]}